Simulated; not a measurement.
{"series": "Pairs of B on a site of Si with a defect on a site of Si in orthorhombic Si2N2O, at the charge +1", "what_changes": "the partner", "about": "These values are gathered from the members' own records, and the series may have further members that aren't given here. A pair of members is compared in the methods that have both. The methods disagree on it if two put it in opposite orders, each by more than any stated margin, and it's otherwise too close to tell if one is within that margin. Signs are counted likewise. A percentage is null where the mean size is within the margin. Agreement between methods doesn't show that they're right.", "quantities": [{"quantity": "the relaxation volume with the Fermi level tied to the conduction band's edge, in Å³", "methods_and_checks": ["Plane-wave PAW DFT, from supercells' stresses, with each method on its own lattice. Against measurements, and as a share of their mean size, HSE06 missed the volumes of 12 dopants in Si, Ge, GaAs and diamond by 20% on average, the pressure shifts of 16 levels in Si, Ge, GaAs and InP by 19%, and the traceless dipoles of 6 defects in Si and diamond by 26%, with every clear sign right. Most of those levels' shifts are largely the band's own. No other host was checked, and so no oxide or nitride."], "members": [{"member": "Al on a site of Si", "HSE06": 4.6, "DD-r²SCAN": 5.6, "r²SCAN": 6.2}, {"member": "P on a site of Si", "HSE06": -7.8, "DD-r²SCAN": -6.7, "r²SCAN": -6.9}], "agreement": {"margin": 0.7, "all methods": {"on_each_member's_sign": {"agree": 2, "disagree": 0}, "on_each_pair's_order": {"agree": 1, "disagree": 0}}, "DD-r²SCAN against HSE06": {"on_each_member's_sign": {"agree": 2, "disagree": 0}, "on_each_pair's_order": {"agree": 1, "disagree": 0}, "mean_difference": 1.05, "mean_absolute_difference_as_percent_of_the_mean_size": 16.9, "mean_absolute_difference_in_changes_between_members_as_percent_of_their_mean_size": 0.8}, "r²SCAN against HSE06": {"on_each_member's_sign": {"agree": 2, "disagree": 0}, "on_each_pair's_order": {"agree": 1, "disagree": 0}, "mean_difference": 1.25, "mean_absolute_difference_as_percent_of_the_mean_size": 20.2, "mean_absolute_difference_in_changes_between_members_as_percent_of_their_mean_size": 5.6}}}]}